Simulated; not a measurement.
{"series": "Adsorption of single atoms on GaN(10-10), with one F on each top Ga and one H on each top N", "what_changes": "the element", "about": "These values are gathered from the members' own records, and the series may have further members that aren't given here. A pair of members is compared in the methods that have both. The methods disagree on it if two put it in opposite orders, each by more than any stated margin, and it's otherwise too close to tell if one is within that margin. Signs are counted likewise. A percentage is null where the mean size is within the margin. Agreement between methods doesn't show that they're right.", "quantities": [{"quantity": "adsorption energy, in eV", "methods_and_checks": ["Plane-wave PAW DFT, with one adsorbate in a periodic slab's cell. A learned potential proposed the poses, r²SCAN+rVV10 relaxed the best, and the other functionals took its lowest structure, which they relaxed again on metals and left as it was elsewhere, so another form may be lower in them. Each value is for the lowest structure found in which the adsorbate stays whole, counted from the clean slab and the free adsorbate, and is negative for binding. A member that reacted in every start, or in effect in its lowest structure, is missing. Reactions weren't searched for and no barrier was calculated, so a member with no remark on a lower product may be only metastable too. Members can also differ in their cell, as each one's coverage shows, and unlike surfaces in their slab's thickness and in how fully they're ended."], "members": [{"member": "H", "note": "1.0 per nm²; H bonded to the surface's F at 1.15 Å; on a denser k-mesh than usual; this state may have a partly filled band, so its energy may depend more than usual on the coverage; its class is unchecked against measurements; its own record has a doubt", "r²SCAN+rVV10": -0.52, "rev-vdW-DF2": -0.91, "RPBE-D3": -0.65}, {"member": "N", "note": "1.0 per nm²; N bonded to the surface's Ga at 1.86 Å, with 1 Ga–N bond of the slab opened; the search also met a lower product of a reaction, at -1.91 eV in r²SCAN+rVV10; its class is unchecked against measurements", "r²SCAN+rVV10": -1.03, "rev-vdW-DF2": -1.34, "RPBE-D3": -1.08, "HSE06-D3": -1.07, "ωB97M-V": -0.84}, {"member": "O", "note": "1.0 per nm²; O bonded to the surface's Ga at 1.80 Å, with 1 Ga–N bond of the slab opened, reaching below the outermost atoms; its class is unchecked against measurements", "r²SCAN+rVV10": -2.2, "rev-vdW-DF2": -2.48, "RPBE-D3": -2.01, "HSE06-D3": -2.04, "ωB97M-V": -2.04}, {"member": "F", "note": "1.0 per nm²; F bonded to the surface's Ga at 1.79 Å, hydrogen-bonded; on a denser k-mesh than usual; this state may have a partly filled band, so its energy may depend more than usual on the coverage; its class is unchecked against measurements; its own record has a doubt", "r²SCAN+rVV10": -1.58, "rev-vdW-DF2": -1.86, "RPBE-D3": -1.44}, {"member": "Cl", "note": "1.0 per nm²; hydrogen-bonded; its class is unchecked against measurements", "r²SCAN+rVV10": -0.41, "rev-vdW-DF2": -0.4, "RPBE-D3": -0.34, "HSE06-D3": -0.33, "ωB97M-V": -0.26}], "agreement": {"margin": 0.05, "all methods": {"on_each_member's_sign": {"agree": 5, "disagree": 0}, "on_each_pair's_order": {"agree": 10, "disagree": 0}}, "rev-vdW-DF2 against r²SCAN+rVV10": {"on_each_member's_sign": {"agree": 5, "disagree": 0}, "on_each_pair's_order": {"agree": 10, "disagree": 0}, "mean_difference": -0.25, "mean_absolute_difference_as_percent_of_the_mean_size": 22.1, "mean_absolute_difference_in_changes_between_members_as_percent_of_their_mean_size": 17.9}, "RPBE-D3 against r²SCAN+rVV10": {"on_each_member's_sign": {"agree": 5, "disagree": 0}, "on_each_pair's_order": {"agree": 10, "disagree": 0}, "mean_difference": 0.044, "mean_absolute_difference_as_percent_of_the_mean_size": 10.1, "mean_absolute_difference_in_changes_between_members_as_percent_of_their_mean_size": 17.9}, "HSE06-D3 against r²SCAN+rVV10": {"on_each_member's_sign": {"agree": 3, "disagree": 0}, "on_each_pair's_order": {"agree": 3, "disagree": 0}, "mean_difference": 0.0667, "mean_absolute_difference_as_percent_of_the_mean_size": 7.7, "mean_absolute_difference_in_changes_between_members_as_percent_of_their_mean_size": 11.2}, "ωB97M-V against r²SCAN+rVV10": {"on_each_member's_sign": {"agree": 3, "disagree": 0}, "on_each_pair's_order": {"agree": 3, "disagree": 0}, "mean_difference": 0.167, "mean_absolute_difference_as_percent_of_the_mean_size": 13.7, "mean_absolute_difference_in_changes_between_members_as_percent_of_their_mean_size": 2.2}}}]}